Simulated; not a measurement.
{"material": "Pm-3m HoTl(100) on Im-3 IrAs₃(100)", "family": "metals on semiconductors and insulators", "design": {"substrate": "IrAs3", "film": "HoTl", "fit": 1}, "method": "One abrupt interface between two stoichiometric slabs in vacuum, at 0 K, with the film strained to the substrate. Indices are on the axes of each space group's standard setting. Each crystal was relaxed beforehand in r²SCAN+rVV10 in VASP. The learned potential PET-MAD ranked its faces and endings, and with D3 chose the arrangement, and but for magnetic metals and some other magnets set the film's thinning and inner displacements and each slab's far face, which DFT holds as they are. r²SCAN+rVV10 in our DFT code (PAW, 480 eV, dipole correction) relaxed up to 6 Å on each side of the interface, and the same atoms of each slab alone, for up to three pairs of endings. The values are those of the pair with the highest work of separation less the cost of its two cuts, which is the potential's less what the bare slabs gain in DFT. Band edges are those of the unstrained bulk crystals in HSE06, plus any spin–orbit shift from r²SCAN in VASP, lined up by the atoms' potentials in each slab's middle, and followed to the interface along any field there.", "check_against_measurements": {"summary": "The barriers were compared with published measurements on 249 pairs, whatever face was measured and with a pair's two barriers related by its measured gap, and were 0.45 eV off for electrons and 0.53 for holes (root mean square), with the largest misses on wide gaps. Their differences between two substrates under one metal beat predicting none, though for electrons only narrowly without the gaps of over 5 eV, but those between two metals on one substrate didn't: they were 0.44 eV off against 0.38, though 70% of those measured at 0.2 eV or more had the right sign. The works were compared with those of 62 pairs, mostly from liquid drops on ceramics or glass and then raised by 28% (the median by which the solid metals' calculated surface energies exceed their liquids' measured surface tensions), and were 0.76 J/m² too high on average, most of all on nitrides, SiC and diamond, and their differences were worse than predicting none (1.04 against 0.54 J/m²). The dipole is unchecked. Where two metals' barriers were calculated to differ by 0.65 eV or more, the measured difference was typically a third of that, so a ranking of metals is the calculation's, and may not hold in real contacts. The 25 electron barriers that were calculated at 0.6 eV or less, with 1.5 eV or more for holes, were 0.5 eV too low on average. About a fifth of the library was added after this comparison: most of its magnets, ordered alloys and semimetals, every crystal of over 24 atoms, and those with Pr, Nd or a noble gas. Eleven electron barriers with those metals, seven of them Cr's, were then 0.77 eV off, or 0.43 without Cr on BN, which was 2.2 eV too low. Three more were stopped unfinished.", "properties": {"electron barrier": {"bar": "missed, with an error in a change of substrate of 0.63 eV, against a bar of 0.40 and 1.31 for predicting no change", "least_change_taken_as_resolved": "0.65 eV"}, "hole barrier": {"bar": "missed, with an error in a change of substrate of 0.80 eV, against a bar of 0.40 and 1.71 for predicting no change", "least_change_taken_as_resolved": "0.8 eV"}}, "failed": {"a barrier's change between two metals on one substrate": "an error of 0.44 eV, against a bar of 0.40 and 0.38 for predicting no change", "work of separation": "an error in a change of 1.04 J/m², against a bar of 0.45 and 0.54 for predicting no change"}}, "known_limit": "Against measurements of liquid metals on crystals with a gap, this method's works of separation did worse than predicting no change. They are those of ideal, clean faces, and can be many times the measured ones, above all on diamond, SiC and nitrides. Where our DFT code holds a lanthanide's 4f shell in the core, it uses pslibrary's PAW files with an added f projector. That projector was set by agreement with VASP, so a repeat in VASP isn't wholly independent.", "warnings": ["The 4f electrons of Ho are held in the core, as for a trivalent atom, by pslibrary's PAW files with an added f projector that was set by agreement with VASP.", "Nothing tests how far the two crystals would react in time, or whether this interface could be grown. Other faces, endings or oxygen contents can give very different values."], "caution": "Some of these results are doubtful; see the notes after them.", "substrate": {"formula": "IrAs3", "space_group": "Im-3", "lattice_lengths_A": [8.492, 8.492, 8.492], "face": "(100)", "cells_in_the_ending": 1, "outer_planes_before_relaxing": "As₂, As₄ at 1.3 Å, Ir₄ at 2.1 Å, As₄ at 3.0 Å (the cut goes through a plane of As₄, and leaves it partly filled, with As₂)", "on_the_relaxed_bare_face": "each element's outermost atom lies at a depth of 0.0 Å for As and 1.5 Å for Ir", "hse06_gap_eV": 0.73, "r2scan_rvv10_gap_without_spin_orbit_coupling_eV": 0.4, "spin_orbit_coupling_included": true, "bare_ionisation_energy_eV": 4.8, "bare_electron_affinity_eV": 4.07}, "film": {"formula": "HoTl", "space_group": "Pm-3m", "lattice_lengths_A": [3.731, 3.731, 3.731], "face": "(100)", "cells_in_the_ending": 1, "outer_planes_before_relaxing": "Ho, Tl at 1.9 Å", "on_the_relaxed_bare_face": "each element's outermost atom lies at a depth of 0.0 Å for Ho and 1.6 Å for Tl", "note": "The lattice lengths are the unstrained crystal's, and the bare levels the strained film's.", "bare_work_function_eV": 3.44}, "fit": "5 cells of HoTl(100) on 1 of IrAs₃(100), with [02-1] along [001], in 72.1 Å² and 136 atoms; the film is strained by +1.8% and +1.8% in the plane and −3.1% along its normal", "values": {"electron_barrier_eV": 1.06, "hole_barrier_eV": -0.34, "work_of_separation_J_per_m2": 4.02, "shortest_distance_across_A": 2.72, "interface_dipole_eV": -1.69}, "standard_errors": {"electron_barrier_eV": 0.34, "hole_barrier_eV": 0.34, "interface_dipole_eV": 0.34}, "definitions": {"electron_barrier_eV": "The substrate's conduction edge less the Fermi level.", "hole_barrier_eV": "The Fermi level less the substrate's valence edge.", "work_of_separation_J_per_m2": "The energy to part the interface into two relaxed slabs, with the film still strained.", "shortest_distance_across_A": "The shortest distance between an atom of the substrate and one of the film.", "interface_dipole_eV": "How far joining raises the film's levels against the substrate's, from where a common vacuum level puts them.", "standard_errors": "Rough allowances for tied endings, a field in a slab, charge in r²SCAN's bands or a semimetal's gap on the k-mesh. They aren't statistical, and leave out the method's own error."}, "search": ["the learned potential PET-MAD, with D3's dispersion, relaxed 32 placings of 2 pairs of endings, and has a work of separation of 3.86 J/m² for this one", "IrAs₃ ends, before relaxing and in one cell of its face, in As₂, As₄ at 1.3 Å, Ir₄ at 2.1 Å, As₄ at 3.0 Å (the cut goes through a plane of As₄, and leaves it partly filled, with As₂)", "HoTl ends, before relaxing and in one cell of its face, in Ho, Tl at 1.9 Å", "the potential has no spin, and was given Y in place of Ho"], "other_endings": [], "bonding": "shortest distance across 2.72 Å (Ho–As, the film's atom first); contacts within 1.17 times their covalent radii and 0.7 Å of both atoms' shortest: Ho–As 26.3 per nm² at 2.72–3.41 Å, Tl–As 2.8 per nm² at 2.84–2.87 Å, Ho–Ir 11.1 per nm² at 2.90–3.46 Å", "structure": {"cell_A": [[8.492, 0.0, 0.0], [0.0, 8.492, 0.0], [0.0, 0.0, 53.76]], "symbols": "As As As As As As Ir Ir Ir Ir As As As As As As As As As As As As Ir Ir Ir Ir As As As As As As As As As As As As Ir Ir Ir Ir As As As As As As As As As As As As Ir Ir Ir Ir As As As As As As As As As As As As Ir Ir Ir Ir As As As As As As As As As As As As Ir Ir Ir Ir As As As As As As Tl Ho Tl Ho Tl Ho Tl Ho Tl Ho Tl Ho Tl Ho Tl Ho Tl Ho Tl Ho Tl Ho Tl Ho Tl Ho Tl Ho Tl Ho Tl Ho Tl Ho Tl Ho Tl Ho Tl Ho", "substrate_atoms": 96, "positions_from_the_learned_potential_A": [[7.37, 2.92, 7.28], [1.12, 2.93, 7.29], [3.05, 8.48, 8.64], [5.44, 8.48, 8.63], [4.24, 5.4, 8.94], [4.24, 3.11, 9.03], [2.17, 6.41, 9.53], [6.36, 2.11, 9.43], [6.32, 6.41, 9.53], [2.13, 2.11, 9.43], [8.49, 7.28, 10.24], [8.49, 1.24, 10.24], [1.26, 4.26, 10.25], [7.23, 4.26, 10.25], [3.0, 7.23, 11.56], [5.48, 1.28, 11.56], [5.49, 7.22, 11.56], [3.01, 1.28, 11.56], [7.21, 4.24, 12.74], [1.28, 4.24, 12.74], [0.0, 1.23, 12.82], [0.0, 7.26, 12.82], [6.37, 2.12, 13.65], [2.12, 6.37, 13.65], [2.12, 2.12, 13.65], [6.37, 6.37, 13.65], [4.25, 3.01, 14.48], [4.25, 5.48, 14.48], [5.54, 0.0, 14.54], [2.95, 0.0, 14.54], [7.26, 2.95, 15.78], [1.23, 5.54, 15.78], [1.23, 2.95, 15.78], [7.26, 5.54, 15.78], [2.95, 0.0, 17.01], [5.54, 0.0, 17.01], [4.25, 5.48, 17.07], [4.25, 3.01, 17.07], [2.12, 6.37, 17.9], [6.37, 2.12, 17.9], [6.37, 6.37, 17.9], [2.12, 2.12, 17.9], [0.0, 7.26, 18.73], [0.0, 1.23, 18.73], [1.29, 4.25, 18.79], [7.2, 4.25, 18.79], [3.01, 7.2, 20.02], [5.48, 1.29, 20.02], [5.48, 7.2, 20.02], [3.01, 1.29, 20.02], [7.2, 4.25, 21.26], [1.29, 4.25, 21.26], [0.0, 1.23, 21.32], [0.0, 7.26, 21.32], [6.37, 2.12, 22.15], [2.12, 6.37, 22.15], [2.12, 2.12, 22.15], [6.37, 6.37, 22.15], [4.25, 3.01, 22.98], [4.25, 5.48, 22.98], [5.54, 0.0, 23.04], [2.95, 8.49, 23.04], [7.26, 2.95, 24.27], [1.23, 5.54, 24.27], [1.23, 2.95, 24.27], [7.26, 5.54, 24.27], [2.95, 0.0, 25.5], [5.54, 0.0, 25.5], [4.25, 5.48, 25.56], [4.25, 3.01, 25.56], [2.12, 6.37, 26.39], [6.37, 2.12, 26.39], [6.37, 6.37, 26.39], [2.12, 2.12, 26.39], [8.49, 7.25, 27.14], [0.0, 1.22, 27.09], [1.29, 4.24, 27.31], [7.2, 4.25, 27.32], [3.03, 7.21, 28.49], [5.45, 1.28, 28.47], [5.49, 7.19, 28.54], [2.99, 1.29, 28.53], [7.24, 4.28, 29.83], [1.29, 4.26, 29.81], [8.47, 1.28, 29.65], [0.02, 7.25, 29.73], [6.37, 2.13, 30.53], [2.13, 6.4, 30.57], [2.06, 2.09, 30.67], [6.38, 6.45, 30.69], [4.25, 3.06, 31.32], [4.22, 5.48, 31.48], [5.44, 0.13, 31.51], [2.83, 8.41, 31.71], [0.86, 3.09, 32.74], [7.72, 6.35, 32.92], [0.84, 2.81, 46.48], [1.69, 5.36, 44.8], [0.84, 2.81, 42.98], [1.69, 5.36, 41.09], [0.84, 2.81, 39.28], [1.77, 5.29, 37.33], [0.65, 2.82, 35.6], [1.85, 5.62, 33.39], [2.54, 7.9, 46.48], [3.39, 1.96, 44.8], [2.54, 7.91, 42.98], [3.39, 1.96, 41.09], [2.54, 7.91, 39.28], [3.38, 1.95, 37.38], [2.45, 7.91, 35.67], [3.23, 1.86, 33.71], [5.94, 1.11, 46.48], [6.78, 3.66, 44.8], [5.94, 1.12, 42.98], [6.78, 3.66, 41.09], [5.93, 1.11, 39.28], [6.74, 3.63, 37.46], [6.1, 1.29, 35.34], [6.52, 3.82, 32.99], [7.63, 6.2, 46.48], [8.48, 0.26, 44.8], [7.64, 6.21, 42.98], [8.48, 0.26, 41.09], [7.63, 6.21, 39.28], [8.42, 0.27, 37.32], [7.67, 6.09, 35.75], [8.21, 0.55, 32.45], [4.24, 4.5, 46.48], [5.08, 7.05, 44.8], [4.24, 4.51, 42.98], [5.08, 7.06, 41.09], [4.24, 4.51, 39.28], [5.11, 7.12, 37.4], [4.32, 4.44, 35.5], [5.16, 7.14, 33.79]], "relaxed_positions_A": [[7.37, 2.92, 7.28], [1.12, 2.93, 7.29], [3.05, 8.48, 8.64], [5.44, 8.48, 8.63], [4.24, 5.4, 8.94], [4.24, 3.11, 9.03], [2.17, 6.41, 9.53], [6.36, 2.11, 9.43], [6.32, 6.41, 9.53], [2.13, 2.11, 9.43], [8.49, 7.28, 10.24], [8.49, 1.24, 10.24], [1.26, 4.26, 10.25], [7.23, 4.26, 10.25], [3.0, 7.23, 11.56], [5.48, 1.28, 11.56], [5.49, 7.22, 11.56], [3.01, 1.28, 11.56], [7.21, 4.24, 12.74], [1.28, 4.24, 12.74], [0.0, 1.23, 12.82], [0.0, 7.26, 12.82], [6.37, 2.12, 13.65], [2.12, 6.37, 13.65], [2.12, 2.12, 13.65], [6.37, 6.37, 13.65], [4.25, 3.01, 14.48], [4.25, 5.48, 14.48], [5.54, 0.0, 14.54], [2.95, 0.0, 14.54], [7.26, 2.95, 15.78], [1.23, 5.54, 15.78], [1.23, 2.95, 15.78], [7.26, 5.54, 15.78], [2.95, 0.0, 17.01], [5.54, 0.0, 17.01], [4.25, 5.48, 17.07], [4.25, 3.01, 17.07], [2.12, 6.37, 17.9], [6.37, 2.12, 17.9], [6.37, 6.37, 17.9], [2.12, 2.12, 17.9], [0.0, 7.26, 18.73], [0.0, 1.23, 18.73], [1.29, 4.25, 18.79], [7.2, 4.25, 18.79], [3.01, 7.2, 20.02], [5.48, 1.29, 20.02], [5.48, 7.2, 20.02], [3.01, 1.29, 20.02], [7.2, 4.25, 21.26], [1.29, 4.25, 21.26], [0.0, 1.23, 21.32], [0.0, 7.26, 21.32], [6.37, 2.12, 22.15], [2.12, 6.37, 22.15], [2.12, 2.12, 22.15], [6.37, 6.37, 22.15], [4.25, 3.01, 22.98], [4.25, 5.48, 22.98], [5.54, 0.0, 23.04], [2.95, 8.49, 23.04], [7.26, 2.95, 24.27], [1.23, 5.54, 24.27], [1.23, 2.95, 24.27], [7.26, 5.54, 24.27], [2.95, 0.0, 25.5], [5.54, 0.0, 25.5], [4.25, 5.48, 25.56], [4.25, 3.01, 25.56], [2.12, 6.37, 26.39], [6.37, 2.12, 26.39], [6.37, 6.37, 26.39], [2.12, 2.12, 26.39], [8.49, 7.26, 27.13], [0.0, 1.23, 27.12], [1.29, 4.25, 27.34], [7.2, 4.25, 27.34], [3.02, 7.21, 28.51], [5.47, 1.3, 28.5], [5.47, 7.22, 28.54], [3.01, 1.29, 28.54], [7.21, 4.29, 29.86], [1.28, 4.26, 29.86], [8.49, 1.32, 29.66], [-0.0, 7.24, 29.69], [6.4, 2.15, 30.58], [2.09, 6.4, 30.6], [2.11, 2.07, 30.67], [6.37, 6.48, 30.68], [4.28, 3.05, 31.46], [4.21, 5.51, 31.5], [5.64, 0.18, 31.72], [2.82, 8.38, 31.75], [0.87, 2.76, 32.84], [7.6, 5.97, 32.9], [0.82, 2.68, 46.45], [1.67, 5.24, 44.77], [0.82, 2.69, 42.95], [1.67, 5.24, 41.06], [0.82, 2.69, 39.26], [1.68, 5.23, 37.38], [0.75, 2.73, 35.7], [1.81, 5.38, 33.3], [2.52, 7.78, 46.45], [3.36, 1.84, 44.77], [2.52, 7.79, 42.95], [3.36, 1.84, 41.06], [2.51, 7.79, 39.26], [3.33, 1.83, 37.43], [2.47, 7.73, 35.63], [3.26, 1.73, 33.77], [5.91, 0.99, 46.45], [6.76, 3.54, 44.77], [5.92, 1.0, 42.95], [6.76, 3.54, 41.06], [5.91, 0.99, 39.26], [6.75, 3.54, 37.39], [5.96, 1.05, 35.6], [6.63, 3.35, 33.22], [7.61, 6.08, 46.45], [8.46, 0.14, 44.77], [7.61, 6.09, 42.95], [8.46, 0.14, 41.06], [7.61, 6.09, 39.26], [8.46, 0.15, 37.36], [7.67, 6.06, 35.74], [8.47, 0.1, 32.23], [4.22, 4.38, 46.45], [5.06, 6.93, 44.77], [4.22, 4.39, 42.95], [5.06, 6.94, 41.06], [4.21, 4.39, 39.26], [5.1, 6.96, 37.42], [4.22, 4.37, 35.57], [5.17, 6.96, 33.78]], "largest_force_eV_per_A": 0.045}, "notes_on_the_results": {"warnings": ["Alone, the slab of IrAs₃ has states deep in its gap, as a face that isn't fully reconstructed does. Its bare levels, the dipole and the work may therefore be far from a real surface's, and so may the line-up where the crystals hardly bond.", "The Fermi level has reached r²SCAN's own valence band, whose carriers hold it back, so the barriers are less sure. The edges are read just behind the relaxed atoms.", "A negative barrier's size isn't reliable, since the edges were corrected after the charge had settled, and the k-mesh misses the band's extremum. It means that there is little or no barrier, and that the other is about the gap.", "The joined cell has rearranged, moving an atom of As in IrAs₃ by 2.8 Å and an atom of Ho in HoTl by 1.6 Å, and another search could end elsewhere.", "The crystals have begun to react or mix, and the values include that. These atoms have lost at least half of their shortest bonds to their own crystal, and are bonded to the other: 2 As of IrAs₃ (from As to Ho).", "Alone, the slab of IrAs₃ has rearranged, moving an atom of As by 2.9 Å. Its bare levels are that slab's, and the work is measured against it."]}, "run_times": ["structure search with the learned potential PET-MAD and D3 (136 atoms): 268 s on 16 vCPUs (AMD EPYC).", "r²SCAN+rVV10 potentials and edges of a bulk crystal in our DFT code (16 atoms): 7 s on 16 vCPUs (AMD EPYC).", "HSE06 band edges of a bulk crystal in our DFT code (16 atoms): 31 s on 16 vCPUs (AMD EPYC).", "r²SCAN+rVV10 relaxation of a slab in our DFT code, 2 runs (96 to 136 atoms): 274 to 922 s each on 16 vCPUs (AMD EPYC, Intel Xeon).", "r²SCAN+rVV10 single point of a slab in our DFT code, 3 runs (40 to 136 atoms): 101 to 843 s each on 16 vCPUs (Intel Xeon).", "r²SCAN+rVV10 relaxation of a slab in our DFT code (40 atoms): 240 s on 16 vCPUs (Intel Xeon)."]}